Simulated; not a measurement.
{"material": "Pnma TiSi(001) on F-43m CdTe(110)", "family": "metals on semiconductors and insulators", "design": {"substrate": "CdTe", "film": "TiSi", "fit": 1}, "method": "One abrupt interface between two stoichiometric slabs in vacuum, at 0 K, with the film strained to the substrate. Indices are on the axes of each space group's standard setting. Each crystal was relaxed beforehand in r²SCAN+rVV10 in VASP. The learned potential PET-MAD ranked its faces and endings, and with D3 chose the arrangement, and but for magnetic metals and some other magnets set the film's thinning and inner displacements and each slab's far face, which DFT holds as they are. r²SCAN+rVV10 in our DFT code (PAW, 480 eV, dipole correction) relaxed up to 6 Å on each side of the interface, and the same atoms of each slab alone, for up to three pairs of endings. The values are those of the pair with the highest work of separation less the cost of its two cuts, which is the potential's less what the bare slabs gain in DFT. Band edges are those of the unstrained bulk crystals in HSE06, plus any spin–orbit shift from r²SCAN in VASP, lined up by the atoms' potentials in each slab's middle, and followed to the interface along any field there.", "check_against_measurements": {"summary": "The barriers were compared with published measurements on 249 pairs, whatever face was measured and with a pair's two barriers related by its measured gap, and were 0.45 eV off for electrons and 0.53 for holes (root mean square), with the largest misses on wide gaps. Their differences between two substrates under one metal beat predicting none, though for electrons only narrowly without the gaps of over 5 eV, but those between two metals on one substrate didn't: they were 0.44 eV off against 0.38, though 70% of those measured at 0.2 eV or more had the right sign. The works were compared with those of 62 pairs, mostly from liquid drops on ceramics or glass and then raised by 28% (the median by which the solid metals' calculated surface energies exceed their liquids' measured surface tensions), and were 0.76 J/m² too high on average, most of all on nitrides, SiC and diamond, and their differences were worse than predicting none (1.04 against 0.54 J/m²). The dipole is unchecked. Where two metals' barriers were calculated to differ by 0.65 eV or more, the measured difference was typically a third of that, so a ranking of metals is the calculation's, and may not hold in real contacts. The 25 electron barriers that were calculated at 0.6 eV or less, with 1.5 eV or more for holes, were 0.5 eV too low on average. About a fifth of the library was added after this comparison: most of its magnets, ordered alloys and semimetals, every crystal of over 24 atoms, and those with Pr, Nd or a noble gas. Eleven electron barriers with those metals, seven of them Cr's, were then 0.77 eV off, or 0.43 without Cr on BN, which was 2.2 eV too low. Three more were stopped unfinished.", "properties": {"electron barrier": {"bar": "missed, with an error in a change of substrate of 0.63 eV, against a bar of 0.40 and 1.31 for predicting no change", "least_change_taken_as_resolved": "0.65 eV"}, "hole barrier": {"bar": "missed, with an error in a change of substrate of 0.80 eV, against a bar of 0.40 and 1.71 for predicting no change", "least_change_taken_as_resolved": "0.8 eV"}}, "failed": {"a barrier's change between two metals on one substrate": "an error of 0.44 eV, against a bar of 0.40 and 0.38 for predicting no change", "work of separation": "an error in a change of 1.04 J/m², against a bar of 0.45 and 0.54 for predicting no change"}}, "known_limit": "Against measurements of liquid metals on crystals with a gap, this method's works of separation did worse than predicting no change. They are those of ideal, clean faces, and can be many times the measured ones, above all on diamond, SiC and nitrides. Our DFT code often warns that a k-mesh, which is shifted off Γ, lacks the crystal's symmetry. For 107 bulk crystals with that warning, the HSE06 gaps were within 0.1 eV of VASP's. Its effect on the slabs is untested.", "warnings": ["Nothing tests how far the two crystals would react in time, or whether this interface could be grown. Other faces, endings or oxygen contents can give very different values."], "substrate": {"formula": "CdTe", "space_group": "F-43m", "lattice_lengths_A": [6.527, 6.527, 6.527], "face": "(110)", "cells_in_the_ending": 1, "outer_planes_before_relaxing": "CdTe, CdTe at 2.3 Å", "on_the_relaxed_bare_face": "each element's outermost atom lies at a depth of 0.0 Å for Te and 0.8 Å for Cd", "hse06_gap_eV": 1.29, "r2scan_rvv10_gap_without_spin_orbit_coupling_eV": 1.17, "spin_orbit_coupling_included": true, "bare_ionisation_energy_eV": 5.45, "bare_electron_affinity_eV": 4.16}, "film": {"formula": "TiSi", "space_group": "Pnma", "lattice_lengths_A": [6.5, 3.627, 4.988], "face": "(001)", "cells_in_the_ending": 1, "outer_planes_before_relaxing": "TiSi, TiSi at 1.2 Å, TiSi at 2.5 Å", "on_the_relaxed_bare_face": "each element's outermost atom lies at a depth of 0.0 Å for Si and 0.1 Å for Ti", "note": "The lattice lengths are the unstrained crystal's, and the bare levels the strained film's.", "bare_work_function_eV": 3.99}, "fit": "5 cells of TiSi(001) on 4 of CdTe(110), with [100] along [001], in 120.5 Å² and 180 atoms; the film is strained by +1.8% and +0.4% in the plane and −0.4% along its normal", "values": {"electron_barrier_eV": 0.48, "hole_barrier_eV": 0.81, "work_of_separation_J_per_m2": 1.15, "shortest_distance_across_A": 2.7, "interface_dipole_eV": -0.65}, "standard_errors": {}, "definitions": {"electron_barrier_eV": "The substrate's conduction edge less the Fermi level.", "hole_barrier_eV": "The Fermi level less the substrate's valence edge.", "work_of_separation_J_per_m2": "The energy to part the interface into two relaxed slabs, with the film still strained.", "shortest_distance_across_A": "The shortest distance between an atom of the substrate and one of the film.", "interface_dipole_eV": "How far joining raises the film's levels against the substrate's, from where a common vacuum level puts them."}, "search": ["the learned potential PET-MAD, with D3's dispersion, relaxed 32 placings, and has a work of separation of 1.33 J/m² for this one", "CdTe ends, before relaxing and in one cell of its face, in CdTe, CdTe at 2.3 Å", "TiSi ends, before relaxing and in one cell of its face, in TiSi, TiSi at 1.2 Å, TiSi at 2.5 Å"], "other_endings": [], "bonding": "shortest distance across 2.70 Å (Ti–Te, the film's atom first); contacts within 1.17 times their covalent radii and 0.7 Å of both atoms' shortest: Ti–Te 5.0 per nm² at 2.70–2.95 Å, Si–Cd 3.3 per nm² at 2.71–2.98 Å, Ti–Cd 5.0 per nm² at 2.81–3.35 Å", "structure": {"cell_A": [[0.0, 6.527, 0.0], [-18.461, 0.0, 0.0], [0.0, 0.0, 48.0]], "symbols": "Cd Te Cd Te Cd Te Cd Te Cd Te Cd Te Cd Te Cd Te Cd Te Cd Te Cd Te Cd Te Cd Te Cd Te Cd Te Cd Te Cd Te Cd Te Cd Te Cd Te Cd Te Cd Te Cd Te Cd Te Cd Te Cd Te Cd Te Cd Te Cd Te Cd Te Cd Te Cd Te Cd Te Cd Te Cd Te Cd Te Cd Te Cd Te Cd Te Cd Te Ti Si Si Ti Ti Si Si Ti Ti Si Si Ti Ti Si Si Ti Ti Si Si Ti Ti Si Si Ti Ti Si Si Ti Ti Si Si Ti Ti Si Si Ti Ti Si Si Ti Ti Si Si Ti Ti Si Si Ti Ti Si Si Ti Ti Si Si Ti Ti Si Si Ti Ti Si Si Ti Ti Si Si Ti Ti Si Si Ti Ti Si Si Ti Ti Si Si Ti Ti Si Si Ti Ti Si Si Ti Ti Si Si Ti Ti Si Si Ti Ti Si Si Ti", "substrate_atoms": 80, "positions_from_the_learned_potential_A": [[-11.54, 3.73, 7.87], [-13.85, 5.04, 7.06], [-13.85, 6.46, 9.48], [-11.54, 1.58, 9.61], [-11.54, 3.26, 11.87], [-13.85, 4.9, 11.87], [-13.85, 6.53, 14.18], [-11.54, 1.63, 14.18], [-11.54, 3.26, 16.49], [-13.85, 4.9, 16.49], [-13.85, 0.0, 18.79], [-11.54, 1.63, 18.79], [-11.54, 3.26, 21.1], [-13.85, 4.9, 21.1], [-13.85, 0.0, 23.41], [-11.54, 1.63, 23.41], [-11.55, 3.37, 25.59], [-13.85, 4.97, 25.75], [-13.87, 5.93, 28.39], [-11.81, 1.62, 27.81], [-6.93, 3.73, 7.87], [-9.23, 5.04, 7.06], [-9.23, 6.46, 9.48], [-6.93, 1.58, 9.61], [-6.92, 3.26, 11.87], [-9.23, 4.9, 11.87], [-9.23, 6.53, 14.18], [-6.92, 1.63, 14.18], [-6.92, 3.26, 16.49], [-9.23, 4.9, 16.49], [-9.23, 0.0, 18.79], [-6.92, 1.63, 18.79], [-6.92, 3.26, 21.1], [-9.23, 4.9, 21.1], [-9.23, 0.0, 23.41], [-6.92, 1.63, 23.41], [-6.92, 3.31, 25.7], [-9.26, 4.93, 25.78], [-9.63, 6.12, 28.36], [-7.09, 1.25, 27.66], [-2.31, 3.73, 7.87], [-4.62, 5.04, 7.06], [-4.62, 6.46, 9.48], [-2.31, 1.58, 9.61], [-2.31, 3.26, 11.87], [-4.62, 4.9, 11.87], [-4.62, 6.53, 14.18], [-2.31, 1.63, 14.18], [-2.31, 3.26, 16.49], [-4.62, 4.9, 16.49], [-4.62, 0.0, 18.79], [-2.31, 1.63, 18.79], [-2.31, 3.26, 21.1], [-4.62, 4.9, 21.1], [-4.62, 0.0, 23.41], [-2.31, 1.63, 23.41], [-2.33, 3.31, 25.7], [-4.63, 4.92, 25.78], [-4.63, 6.37, 28.3], [-2.18, 1.25, 27.65], [-16.16, 3.73, 7.87], [-0.0, 5.04, 7.06], [-0.0, 6.46, 9.48], [-16.16, 1.58, 9.61], [-16.15, 3.26, 11.87], [0.0, 4.9, 11.87], [-18.46, 6.53, 14.18], [-16.15, 1.63, 14.18], [-16.15, 3.26, 16.49], [-18.46, 4.9, 16.49], [0.0, 0.0, 18.79], [-16.15, 1.63, 18.79], [-16.15, 3.26, 21.1], [0.0, 4.9, 21.1], [0.0, 0.0, 23.41], [-16.15, 1.63, 23.41], [-16.15, 3.37, 25.59], [-18.45, 4.93, 25.78], [-18.12, 6.12, 28.36], [-15.93, 1.6, 27.8], [-2.8, 5.82, 40.85], [-4.64, 0.97, 40.94], [-4.64, 4.16, 40.03], [-2.8, 2.32, 39.81], [-4.64, 0.01, 38.51], [-2.8, 4.72, 38.48], [-2.79, 1.48, 37.41], [-4.64, 3.29, 37.37], [-2.79, 5.61, 36.08], [-4.64, 0.91, 36.0], [-4.64, 4.18, 34.95], [-2.79, 2.36, 34.88], [-4.64, 0.04, 33.58], [-2.79, 4.75, 33.52], [-2.78, 1.48, 32.47], [-4.64, 3.31, 32.42], [-2.81, 5.57, 31.11], [-4.64, 0.95, 31.03], [-4.64, 4.17, 29.91], [-2.75, 2.46, 29.97], [-6.49, 5.82, 40.85], [-8.33, 0.97, 40.94], [-8.33, 4.16, 40.03], [-6.49, 2.32, 39.81], [-8.33, 0.01, 38.51], [-6.49, 4.72, 38.48], [-6.49, 1.48, 37.41], [-8.33, 3.29, 37.37], [-6.49, 5.61, 36.08], [-8.33, 0.91, 36.0], [-8.33, 4.18, 34.95], [-6.49, 2.36, 34.88], [-8.34, 0.04, 33.59], [-6.49, 4.75, 33.52], [-6.5, 1.48, 32.47], [-8.35, 3.29, 32.43], [-6.47, 5.57, 31.11], [-8.35, 0.88, 31.0], [-8.35, 4.21, 29.98], [-6.53, 2.47, 29.98], [-10.18, 5.82, 40.85], [-12.03, 0.97, 40.94], [-12.03, 4.16, 40.03], [-10.18, 2.32, 39.81], [-12.03, 0.01, 38.51], [-10.18, 4.72, 38.48], [-10.18, 1.48, 37.41], [-12.02, 3.29, 37.37], [-10.18, 5.61, 36.08], [-12.02, 0.91, 36.0], [-12.02, 4.18, 34.95], [-10.18, 2.36, 34.88], [-12.03, 0.04, 33.61], [-10.18, 4.75, 33.54], [-10.19, 1.47, 32.48], [-12.04, 3.29, 32.43], [-10.18, 5.56, 31.15], [-12.03, 0.86, 31.04], [-12.05, 4.26, 30.02], [-10.26, 2.44, 29.96], [-13.87, 5.82, 40.85], [-15.72, 0.97, 40.94], [-15.72, 4.16, 40.03], [-13.87, 2.32, 39.81], [-15.72, 0.01, 38.51], [-13.87, 4.72, 38.48], [-13.87, 1.48, 37.41], [-15.72, 3.29, 37.37], [-13.87, 5.61, 36.08], [-15.72, 0.91, 36.0], [-15.72, 4.18, 34.95], [-13.87, 2.36, 34.88], [-15.71, 0.04, 33.61], [-13.87, 4.75, 33.55], [-13.87, 1.47, 32.47], [-15.71, 3.29, 32.43], [-13.87, 5.56, 31.18], [-15.71, 0.86, 31.04], [-15.7, 4.26, 30.02], [-13.87, 2.37, 29.86], [-17.57, 5.82, 40.85], [-0.95, 0.97, 40.94], [-0.95, 4.16, 40.03], [-17.56, 2.32, 39.81], [-0.95, 0.01, 38.51], [-17.56, 4.72, 38.48], [-17.56, 1.48, 37.41], [-0.95, 3.29, 37.37], [-17.56, 5.61, 36.08], [-0.95, 0.91, 36.0], [-0.95, 4.18, 34.95], [-17.56, 2.36, 34.88], [-0.94, 0.04, 33.59], [-17.56, 4.75, 33.54], [-17.55, 1.47, 32.48], [-0.93, 3.29, 32.43], [-17.56, 5.56, 31.15], [-0.93, 0.89, 31.0], [-0.93, 4.21, 29.98], [-17.48, 2.43, 29.96]], "relaxed_positions_A": [[-11.54, 3.73, 7.87], [-13.85, 5.04, 7.06], [-13.85, 6.46, 9.48], [-11.54, 1.58, 9.61], [-11.54, 3.26, 11.87], [-13.85, 4.9, 11.87], [-13.85, 6.53, 14.18], [-11.54, 1.63, 14.18], [-11.54, 3.26, 16.49], [-13.85, 4.9, 16.49], [-13.85, 0.0, 18.79], [-11.54, 1.63, 18.79], [-11.54, 3.26, 21.1], [-13.85, 4.9, 21.1], [-13.85, 0.0, 23.41], [-11.54, 1.63, 23.41], [-11.56, 3.4, 25.55], [-13.85, 5.0, 25.74], [-13.86, 5.93, 28.4], [-11.84, 1.75, 27.85], [-6.93, 3.73, 7.87], [-9.23, 5.04, 7.06], [-9.23, 6.46, 9.48], [-6.93, 1.58, 9.61], [-6.92, 3.26, 11.87], [-9.23, 4.9, 11.87], [-9.23, 6.53, 14.18], [-6.92, 1.63, 14.18], [-6.92, 3.26, 16.49], [-9.23, 4.9, 16.49], [-9.23, 0.0, 18.79], [-6.92, 1.63, 18.79], [-6.92, 3.26, 21.1], [-9.23, 4.9, 21.1], [-9.23, 0.0, 23.41], [-6.92, 1.63, 23.41], [-6.92, 3.27, 25.73], [-9.25, 4.92, 25.76], [-9.7, 6.07, 28.36], [-7.09, 1.22, 27.71], [-2.31, 3.73, 7.87], [-4.62, 5.04, 7.06], [-4.62, 6.46, 9.48], [-2.31, 1.58, 9.61], [-2.31, 3.26, 11.87], [-4.62, 4.9, 11.87], [-4.62, 6.53, 14.18], [-2.31, 1.63, 14.18], [-2.31, 3.26, 16.49], [-4.62, 4.9, 16.49], [-4.62, 0.0, 18.79], [-2.31, 1.63, 18.79], [-2.31, 3.26, 21.1], [-4.62, 4.9, 21.1], [-4.62, 0.0, 23.41], [-2.31, 1.63, 23.41], [-2.32, 3.27, 25.73], [-4.62, 4.87, 25.72], [-4.63, 6.31, 28.27], [-2.16, 1.22, 27.71], [-16.16, 3.73, 7.87], [-0.0, 5.04, 7.06], [-0.0, 6.46, 9.48], [-16.16, 1.58, 9.61], [-16.15, 3.26, 11.87], [0.0, 4.9, 11.87], [-18.46, 6.53, 14.18], [-16.15, 1.63, 14.18], [-16.15, 3.26, 16.49], [-18.46, 4.9, 16.49], [0.0, 0.0, 18.79], [-16.15, 1.63, 18.79], [-16.15, 3.26, 21.1], [0.0, 4.9, 21.1], [0.0, 0.0, 23.41], [-16.15, 1.63, 23.41], [-16.15, 3.4, 25.55], [-18.45, 4.92, 25.76], [-18.02, 6.06, 28.36], [-15.89, 1.75, 27.85], [-2.79, 5.83, 40.9], [-4.64, 0.98, 40.99], [-4.64, 4.17, 40.08], [-2.79, 2.33, 39.86], [-4.64, 0.03, 38.56], [-2.79, 4.74, 38.53], [-2.79, 1.49, 37.46], [-4.64, 3.31, 37.42], [-2.79, 5.63, 36.13], [-4.64, 0.93, 36.05], [-4.64, 4.19, 35.0], [-2.79, 2.37, 34.93], [-4.64, 0.06, 33.62], [-2.79, 4.76, 33.56], [-2.78, 1.49, 32.52], [-4.64, 3.34, 32.47], [-2.81, 5.59, 31.16], [-4.64, 1.0, 31.06], [-4.64, 4.19, 29.95], [-2.74, 2.5, 30.01], [-6.49, 5.83, 40.9], [-8.33, 0.98, 40.99], [-8.33, 4.17, 40.08], [-6.48, 2.33, 39.86], [-8.33, 0.03, 38.56], [-6.48, 4.74, 38.53], [-6.48, 1.49, 37.46], [-8.33, 3.31, 37.42], [-6.48, 5.63, 36.13], [-8.33, 0.93, 36.05], [-8.33, 4.19, 35.0], [-6.48, 2.37, 34.93], [-8.32, 0.05, 33.63], [-6.49, 4.76, 33.56], [-6.49, 1.49, 32.52], [-8.33, 3.3, 32.47], [-6.46, 5.59, 31.16], [-8.32, 0.91, 31.03], [-8.34, 4.23, 30.02], [-6.53, 2.5, 30.01], [-10.18, 5.83, 40.9], [-12.02, 0.98, 40.99], [-12.02, 4.17, 40.08], [-10.18, 2.33, 39.86], [-12.02, 0.03, 38.56], [-10.18, 4.74, 38.53], [-10.18, 1.49, 37.46], [-12.02, 3.31, 37.42], [-10.18, 5.63, 36.13], [-12.02, 0.93, 36.05], [-12.02, 4.19, 35.0], [-10.18, 2.36, 34.92], [-12.03, 0.06, 33.64], [-10.18, 4.75, 33.56], [-10.18, 1.47, 32.5], [-12.03, 3.28, 32.45], [-10.16, 5.58, 31.18], [-12.02, 0.88, 31.03], [-12.01, 4.28, 30.06], [-10.2, 2.42, 29.99], [-13.87, 5.83, 40.9], [-15.71, 0.98, 40.99], [-15.72, 4.17, 40.08], [-13.87, 2.33, 39.86], [-15.71, 0.03, 38.56], [-13.87, 4.74, 38.53], [-13.87, 1.49, 37.46], [-15.71, 3.31, 37.42], [-13.87, 5.63, 36.13], [-15.71, 0.93, 36.05], [-15.71, 4.19, 35.0], [-13.87, 2.36, 34.91], [-15.71, 0.06, 33.64], [-13.87, 4.74, 33.57], [-13.87, 1.46, 32.48], [-15.71, 3.28, 32.45], [-13.87, 5.56, 31.19], [-15.72, 0.88, 31.03], [-15.72, 4.28, 30.06], [-13.87, 2.37, 29.9], [-17.56, 5.83, 40.9], [-0.95, 0.98, 40.99], [-0.95, 4.17, 40.08], [-17.56, 2.33, 39.86], [-0.95, 0.03, 38.56], [-17.56, 4.74, 38.53], [-17.56, 1.49, 37.46], [-0.94, 3.31, 37.42], [-17.56, 5.63, 36.13], [-0.94, 0.93, 36.05], [-0.94, 4.19, 35.0], [-17.56, 2.36, 34.92], [-0.95, 0.05, 33.63], [-17.55, 4.75, 33.56], [-17.56, 1.47, 32.5], [-0.94, 3.3, 32.47], [-17.57, 5.58, 31.18], [-0.95, 0.91, 31.03], [-0.93, 4.23, 30.02], [-17.53, 2.42, 29.99]], "largest_force_eV_per_A": 0.035}, "run_times": ["structure search with the learned potential PET-MAD and D3 (180 atoms): 269 s on 16 vCPUs (Intel Xeon).", "r²SCAN+rVV10 potentials and edges of a bulk crystal in our DFT code (2 atoms): 4 s on 16 vCPUs (AMD EPYC).", "HSE06 band edges of a bulk crystal in our DFT code (2 atoms): 9 s on 16 vCPUs (AMD EPYC).", "r²SCAN+rVV10 relaxation of a slab in our DFT code, 3 runs (80 to 180 atoms): 123 to 1,417 s each on 16 vCPUs (AMD EPYC).", "r²SCAN+rVV10 single point of a slab in our DFT code (180 atoms): 239 s on 60 vCPUs (AMD EPYC).", "r²SCAN+rVV10 single point of a slab in our DFT code, 2 runs (80 to 100 atoms): 26 to 168 s each on 16 vCPUs (AMD EPYC)."]}